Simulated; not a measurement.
{"series": "Thermal ALD on Ir(100) from Ir(hfac)(CO)2", "what_changes": "the co-reactant", "about": "These values are gathered from the members' own records, and the series may have further members that aren't given here. A pair of members is compared in the methods that have both. The methods disagree on it if two put it in opposite orders, each by more than any stated margin, and it's otherwise too close to tell if one is within that margin. Signs are counted likewise. A percentage is null where the mean size is within the margin. Agreement between methods doesn't show that they're right.", "quantities": [{"quantity": "the lowest temperature at which the film grows, limited or not, in K", "methods_and_checks": ["Our own mean-field simulations of thermal ALD on one face of the film, every 25 °C from 50 to 650 °C, with rate constants from plane-wave DFT: rev-vdW-DF2's structures and vibrations, and each functional's single points. Doses are 10 Pa of the precursor for 2 s and 100 Pa of each co-reactant for 10 s. optB88-vdW is close kin to rev-vdW-DF2, and RPBE has no dispersion, which can give a molecule a false barrier to landing. The model has only the film's own surface and buries free carbon only where a quantity says so, so it can miss the decomposition that ends a real window. It assumes that by-products never return, so that an uphill cycle can run, that a dose of Si or B limits itself, and that just one layer of a compound film can react in a cycle, and mixes freely. It also assumes that H and a co-reactant's own species don't crowd the precursor's, though in DFT's layers they do. Many windows rest on that, so a note gives rev-vdW-DF2's value with shared crowding where it differs. Each cycle has its own list of steps, whose choice can change a carbon-bearing precursor's growth hundreds of times, and decide whether there is any. A full layer can jam, since a step's products need their whole size in it, which can give a false lack of growth. Growth can be very sensitive to those sizes: making one residue 7% smaller cut one cycle's a hundredfold, and giving fragments that differ only in H their own sizes, in place of one, moved some onsets by over 200 K, in several functionals alike. Growth counts as the film's where it's near its composition, the precursor doesn't go on depositing with its residues, and no one foreign solid stays favoured, with over one atom a nm² of its foreign elements on the face, through all the doses (in unlimited growth, the precursor's) of the last cycle, or of most of the last ones where they swing. One usually is after some dose, so a real film may be impure. Growth doesn't count as self-limited where a longer dose of the precursor, or of a co-reactant with Al or Zn, was found to raise the deposit steeply, to several layers. All four functionals put every checked deposition from a halide, a carbonyl or RuO4 too far uphill, by about half of its enthalpy's mean size, so a lack of growth, or etching, may be false even where they agree. This model missed our pass mark against published processes (70% of each outcome right, and temperatures within 50 K, better than guessing their median and 75% in order). So did an earlier version, whose cases guided its changes. It ran at its own doses, on flat faces, and is fitted to no case, but wasn't built blind to any. Growth counted, self-limited or not, at any temperature that the paper tried, unless one foreign solid stayed favoured. The figures are rev-vdW-DF2's. Its new cases are too few for a pass. Of 6 processes that grew the metal, it grew it in 3, but all of those are just old cases with one more dose. In 6 that grew an oxide or a nitride, it grew no metal, but nothing else either. For 7 precursors, its temperatures of decomposition were a mean 219 K from the published ones (42% of the absolute temperature; +162 K with its sign), or 120 K (23%; +40 K) if their carbon can become graphite, against 85 K for guessing their median. Many of the published ones are only upper bounds, and one is disputed. On the old cases, which are no test of the changes, it grew the metal in 19 of the 24 that did (RPBE in 4, and rev-vdW-DF2 in 2 if every adsorbate crowds every other), and wrongly in 3 of the 11 that didn't. It was off by 78 K (16%; +58 K) in 18 lowest reported temperatures of growth, against 47 K for guessing, and by 267 K (50%; +255 K) in 8 of decomposition, or 126 K (24%; +37 K) with graphite, against 86 K. Temperatures outside 50 to 650 °C count as those ends, and without graphite 9 of the 15 precursors didn't decompose below 650 °C. Most of the processes that grew the metal burn the ligands of Ru, Rh or Ir, and none confirms the model's growth from a chloride, or of a silicide or an aluminide. The model also missed our pass mark on published processes for Co, Cu, Ni, Pt, W and four nitrides, with no silicide or aluminide among them. They were listed beforehand, but the model was then changed after runs on closely related cycles, and a few weren't calculated. In rev-vdW-DF2 it grew the metal in 13 of 15 that did (7 if every adsorbate crowds every other, and 4 in RPBE), though two of those were only a Cu precursor's own decomposition. The count stayed at 13 until more of nitrogen's steps were added, which made it 14, but that came after these results had been seen, so the gain is no test. It grew the metal in just 2 of 12 more that had been set aside as poorer tests. It grew a conducting nitride in 2 of 10 that did, and only from 450 °C. Of 28 that gave an oxide, another nitride or nothing, it wrongly grew the conductor in 11 (4 with that crowding), and nothing in 14. With O₂ or O₃ as the only co-reactant, all 12 processes of Co, Cu, Ni and W really gave oxides, but it gave the metal in 7. It was off by a mean 122 K (23% of the absolute temperature; +89 K with its sign) in 11 lowest reported temperatures of growth, most of all on the nitrides, against 79 K for guessing their median. In 11 temperatures of decomposition, many only bounds and none on Cu or Ni, it was off by 264 K (51%; +264 K), or 135 K (26%; +84 K) with graphite, against 66 K. Those figures count as 650 °C the 2 that didn't grow below that, and the 7 that didn't decompose (1 with graphite)."], "members": [{"member": "B2H6", "note": "None up to 923 K in rev-vdW-DF2, r²SCAN+rVV10, optB88-vdW and RPBE. The precursor's carbon has no sink in the model's main runs, so any that stays shuts the face, and limits the growth by assumption. A lack of deposition by the precursor alone, or a window's upper end, is therefore no sign that it's stable. In the other limit, if its carbon can also become graphite with no barrier, which may be too easy, the precursor alone still stops up to 650 °C in rev-vdW-DF2. Other residues, or fragments that don't reach bare C, can still shut the face, so that is no sign of stability either. Near or below the simulated amounts of B*, DFT's layers rebuild the face or react, so their saturation is unsure, and a real face may go on reacting."}, {"member": "CH3OH", "note": "None up to 923 K in rev-vdW-DF2, r²SCAN+rVV10, optB88-vdW and RPBE. The precursor's carbon has no sink in the model's main runs, so any that stays shuts the face, and limits the growth by assumption. A lack of deposition by the precursor alone, or a window's upper end, is therefore no sign that it's stable. In the other limit, if its carbon can also become graphite with no barrier, which may be too easy, the precursor alone still stops up to 650 °C in rev-vdW-DF2. Other residues, or fragments that don't reach bare C, can still shut the face, so that is no sign of stability either."}, {"member": "H2", "note": "With shared crowding, 623 K. The cycles already deposit from 598 K in RPBE (solid C), and only the favouring of that solid keeps this from counting. How much of it would form wasn't calculated. At 325 °C rev-vdW-DF2 favours solid C after Ir(hfac)(CO)2, by 0.77 eV an atom. The model keeps such atoms on top, for another dose to remove, so a real film may be less pure, or that solid. The precursor's carbon has no sink in the model's main runs, so any that stays shuts the face, and limits the growth by assumption. A lack of deposition by the precursor alone, or a window's upper end, is therefore no sign that it's stable. In the other limit, if its carbon can also become graphite with no barrier, which may be too easy, the precursor alone still stops up to 650 °C in rev-vdW-DF2. Other residues, or fragments that don't reach bare C, can still shut the face, so that is no sign of stability either.", "rev-vdW-DF2": 523.0, "r²SCAN+rVV10": 498.0, "optB88-vdW": 498.0, "RPBE": 873.0}, {"member": "H2O", "note": "With shared crowding, 623 K. At 300 °C rev-vdW-DF2 favours solid C after Ir(hfac)(CO)2, by 0.29 eV an atom. The model keeps such atoms on top, for another dose to remove, so a real film may be less pure, or that solid. The precursor's carbon has no sink in the model's main runs, so any that stays shuts the face, and limits the growth by assumption. A lack of deposition by the precursor alone, or a window's upper end, is therefore no sign that it's stable. In the other limit, if its carbon can also become graphite with no barrier, which may be too easy, the precursor alone still stops up to 650 °C in rev-vdW-DF2. Other residues, or fragments that don't reach bare C, can still shut the face, so that is no sign of stability either.", "rev-vdW-DF2": 448.0, "r²SCAN+rVV10": 473.0, "optB88-vdW": 423.0, "RPBE": 473.0}, {"member": "HCOOH", "note": "With shared crowding, none. The cycles already deposit from 623 K in rev-vdW-DF2 (solid C), 648 K in r²SCAN+rVV10 (solid C) and 673 K in optB88-vdW (solid C), and only the favouring of that solid keeps this from counting. How much of it would form wasn't calculated. The precursor's carbon has no sink in the model's main runs, so any that stays shuts the face, and limits the growth by assumption. A lack of deposition by the precursor alone, or a window's upper end, is therefore no sign that it's stable. In the other limit, if its carbon can also become graphite with no barrier, which may be too easy, the precursor alone still stops up to 650 °C in rev-vdW-DF2. Other residues, or fragments that don't reach bare C, can still shut the face, so that is no sign of stability either. At 375 °C in optB88-vdW, where no growth is given, Ir starts to deposit within 200 more cycles, though perhaps not as the pure film. A functional was run so long at one temperature at most, so growth may start late at others too.", "rev-vdW-DF2": 798.0, "r²SCAN+rVV10": 898.0, "optB88-vdW": 798.0, "RPBE": 623.0}, {"member": "N2H4", "note": "With shared crowding, 723 K. The cycles already deposit from 573 K in optB88-vdW (solid C) and 573 K in RPBE (solid C), and only the favouring of that solid keeps this from counting. How much of it would form wasn't calculated. At 375 °C rev-vdW-DF2 favours solid C after Ir(hfac)(CO)2, by 0.72 eV an atom. The model keeps such atoms on top, for another dose to remove, so a real film may be less pure, or that solid. The precursor's carbon has no sink in the model's main runs, so any that stays shuts the face, and limits the growth by assumption. A lack of deposition by the precursor alone, or a window's upper end, is therefore no sign that it's stable. In the other limit, if its carbon can also become graphite with no barrier, which may be too easy, the precursor alone still stops up to 650 °C in rev-vdW-DF2. Other residues, or fragments that don't reach bare C, can still shut the face, so that is no sign of stability either. At 300 °C in optB88-vdW; 300 to 350 °C in RPBE the cycles don't settle, but swing, and their mean is given. Such swings need the model's uniform layer, and may not be real.", "rev-vdW-DF2": 598.0, "r²SCAN+rVV10": 623.0, "optB88-vdW": 598.0, "RPBE": 623.0}, {"member": "NH3", "note": "With shared crowding, none. The cycles already deposit from 573 K in optB88-vdW (solid C) and 723 K in RPBE (solid C), and only the favouring of that solid keeps this from counting. How much of it would form wasn't calculated. At 375 °C rev-vdW-DF2 favours solid C after Ir(hfac)(CO)2, by 0.73 eV an atom. The model keeps such atoms on top, for another dose to remove, so a real film may be less pure, or that solid. The precursor's carbon has no sink in the model's main runs, so any that stays shuts the face, and limits the growth by assumption. A lack of deposition by the precursor alone, or a window's upper end, is therefore no sign that it's stable. In the other limit, if its carbon can also become graphite with no barrier, which may be too easy, the precursor alone still stops up to 650 °C in rev-vdW-DF2. Other residues, or fragments that don't reach bare C, can still shut the face, so that is no sign of stability either. At 325 °C in rev-vdW-DF2; 300 to 325 °C in optB88-vdW; 375 to 400 and 475 °C in RPBE the cycles don't settle, but swing, and their mean is given. Such swings need the model's uniform layer, and may not be real.", "rev-vdW-DF2": 598.0, "r²SCAN+rVV10": 648.0, "optB88-vdW": 623.0, "RPBE": 748.0}, {"member": "O2", "note": "None up to 923 K in rev-vdW-DF2, r²SCAN+rVV10, optB88-vdW and RPBE. With shared crowding, 673 K. The precursor's carbon has no sink in the model's main runs, so any that stays shuts the face, and limits the growth by assumption. A lack of deposition by the precursor alone, or a window's upper end, is therefore no sign that it's stable. In the other limit, if its carbon can also become graphite with no barrier, which may be too easy, the precursor alone still stops up to 650 °C in rev-vdW-DF2. Other residues, or fragments that don't reach bare C, can still shut the face, so that is no sign of stability either. IrO2 or IrO3 leaves as fast as its vapour pressure in the model allows at 325 to 650 °C in rev-vdW-DF2; 500 to 650 °C in r²SCAN+rVV10; 350 to 650 °C in optB88-vdW. That rate is an upper bound, and the pressure can be several powers of ten off, so any etching, onset or end of growth there is unsure. Up to 400 °C the film is etched as IrO3 in only some functionals (350 to 400 °C in rev-vdW-DF2; 375 to 400 °C in optB88-vdW; 50 to 400 °C in RPBE), so that may be their error. At 50 °C that gas's vapour pressure is about 1e-21 Pa in rev-vdW-DF2, 1e-30 Pa in r²SCAN+rVV10, 1e-22 Pa in optB88-vdW and 1e2 Pa in RPBE."}, {"member": "O2 and then H2", "note": "None up to 923 K in RPBE. Perhaps lower in r²SCAN+rVV10. With shared crowding, 348 K. At 250 °C, in most or all of the last cycles, rev-vdW-DF2 favours solid C after Ir(hfac)(CO)2, by 0.60 eV an atom; and IrO2 after O2, by 0.47 eV an atom. The model keeps such atoms on top, for another dose to remove, so a real film may be less pure, or that solid. The precursor's carbon has no sink in the model's main runs, so any that stays shuts the face, and limits the growth by assumption. A lack of deposition by the precursor alone, or a window's upper end, is therefore no sign that it's stable. In the other limit, if its carbon can also become graphite with no barrier, which may be too easy, the precursor alone still stops up to 650 °C in rev-vdW-DF2. Other residues, or fragments that don't reach bare C, can still shut the face, so that is no sign of stability either. IrO2 or IrO3 leaves as fast as its vapour pressure in the model allows at 325 to 650 °C in rev-vdW-DF2; 500 to 650 °C in r²SCAN+rVV10; 350 to 650 °C in optB88-vdW. That rate is an upper bound, and the pressure can be several powers of ten off, so any etching, onset or end of growth there is unsure. At 200 to 250 °C in rev-vdW-DF2; 225 to 275 °C in r²SCAN+rVV10; 200 to 225 and 400 °C in optB88-vdW the cycles don't settle, but swing, and their mean is given. Such swings need the model's uniform layer, and may not be real. Up to 400 °C the film is etched as IrO3 in only some functionals (400 °C in rev-vdW-DF2; 50 to 400 °C in RPBE), so that may be their error. At 50 °C that gas's vapour pressure is about 1e-21 Pa in rev-vdW-DF2, 1e-30 Pa in r²SCAN+rVV10, 1e-22 Pa in optB88-vdW and 1e2 Pa in RPBE.", "rev-vdW-DF2": 373.0, "r²SCAN+rVV10": 323.0, "optB88-vdW": 373.0}, {"member": "O3", "note": "None up to 923 K in rev-vdW-DF2, r²SCAN+rVV10, optB88-vdW and RPBE. The precursor's carbon has no sink in the model's main runs, so any that stays shuts the face, and limits the growth by assumption. A lack of deposition by the precursor alone, or a window's upper end, is therefore no sign that it's stable. In the other limit, if its carbon can also become graphite with no barrier, which may be too easy, the precursor alone still stops up to 650 °C in rev-vdW-DF2. Other residues, or fragments that don't reach bare C, can still shut the face, so that is no sign of stability either. IrO2 or IrO3 leaves as fast as its vapour pressure in the model allows at 325 to 650 °C in rev-vdW-DF2; 500 to 650 °C in r²SCAN+rVV10; 350 to 650 °C in optB88-vdW. That rate is an upper bound, and the pressure can be several powers of ten off, so any etching, onset or end of growth there is unsure. Up to 400 °C the film is etched as IrO3 in only some functionals (350 to 400 °C in rev-vdW-DF2; 375 to 400 °C in optB88-vdW; 50 to 400 °C in RPBE), so that may be their error. At 50 °C that gas's vapour pressure is about 1e-21 Pa in rev-vdW-DF2, 1e-30 Pa in r²SCAN+rVV10, 1e-22 Pa in optB88-vdW and 1e2 Pa in RPBE."}, {"member": "O3 and then H2", "note": "None up to 923 K in RPBE. Perhaps lower in r²SCAN+rVV10. With shared crowding, 348 K. At 250 °C, in most or all of the last cycles, rev-vdW-DF2 favours solid C after Ir(hfac)(CO)2, by 0.60 eV an atom; and IrO2 after O3, by 0.47 eV an atom. The model keeps such atoms on top, for another dose to remove, so a real film may be less pure, or that solid. The precursor's carbon has no sink in the model's main runs, so any that stays shuts the face, and limits the growth by assumption. A lack of deposition by the precursor alone, or a window's upper end, is therefore no sign that it's stable. In the other limit, if its carbon can also become graphite with no barrier, which may be too easy, the precursor alone still stops up to 650 °C in rev-vdW-DF2. Other residues, or fragments that don't reach bare C, can still shut the face, so that is no sign of stability either. IrO2 or IrO3 leaves as fast as its vapour pressure in the model allows at 325 to 650 °C in rev-vdW-DF2; 500 to 650 °C in r²SCAN+rVV10; 350 to 650 °C in optB88-vdW. That rate is an upper bound, and the pressure can be several powers of ten off, so any etching, onset or end of growth there is unsure. At 200 to 250 °C in rev-vdW-DF2; 225 to 275 °C in r²SCAN+rVV10; 200 to 225 and 400 °C in optB88-vdW the cycles don't settle, but swing, and their mean is given. Such swings need the model's uniform layer, and may not be real. Up to 400 °C the film is etched as IrO3 in only some functionals (400 °C in rev-vdW-DF2; 50 to 400 °C in RPBE), so that may be their error. At 50 °C that gas's vapour pressure is about 1e-21 Pa in rev-vdW-DF2, 1e-30 Pa in r²SCAN+rVV10, 1e-22 Pa in optB88-vdW and 1e2 Pa in RPBE.", "rev-vdW-DF2": 373.0, "r²SCAN+rVV10": 323.0, "optB88-vdW": 373.0}, {"member": "Si2H6", "note": "None up to 923 K in rev-vdW-DF2, r²SCAN+rVV10, optB88-vdW and RPBE. The precursor's carbon has no sink in the model's main runs, so any that stays shuts the face, and limits the growth by assumption. A lack of deposition by the precursor alone, or a window's upper end, is therefore no sign that it's stable. In the other limit, if its carbon can also become graphite with no barrier, which may be too easy, the precursor alone still stops up to 650 °C in rev-vdW-DF2. Other residues, or fragments that don't reach bare C, can still shut the face, so that is no sign of stability either."}, {"member": "SiH4", "note": "None up to 923 K in rev-vdW-DF2, r²SCAN+rVV10, optB88-vdW and RPBE. The precursor's carbon has no sink in the model's main runs, so any that stays shuts the face, and limits the growth by assumption. A lack of deposition by the precursor alone, or a window's upper end, is therefore no sign that it's stable. In the other limit, if its carbon can also become graphite with no barrier, which may be too easy, the precursor alone still stops up to 650 °C in rev-vdW-DF2. Other residues, or fragments that don't reach bare C, can still shut the face, so that is no sign of stability either."}], "agreement": {"margin": 25.0, "all methods but RPBE": {"on_each_member's_sign": {"agree": 7, "disagree": 0}, "on_each_pair's_order": {"agree": 18, "disagree": 0, "too_close_to_tell": 3}}, "all methods": {"on_each_member's_sign": {"agree": 7, "disagree": 0}, "on_each_pair's_order": {"agree": 13, "disagree": 4, "too_close_to_tell": 4}}, "r²SCAN+rVV10 against rev-vdW-DF2": {"on_each_member's_sign": {"agree": 7, "disagree": 0}, "on_each_pair's_order": {"agree": 18, "disagree": 0, "too_close_to_tell": 3}, "mean_difference": 10.7, "mean_absolute_difference_as_percent_of_the_mean_size": 8.8, "mean_absolute_difference_in_changes_between_members_as_percent_of_their_mean_size": 37.3}, "optB88-vdW against rev-vdW-DF2": {"on_each_member's_sign": {"agree": 7, "disagree": 0}, "on_each_pair's_order": {"agree": 19, "disagree": 0, "too_close_to_tell": 2}, "mean_difference": -3.57, "mean_absolute_difference_as_percent_of_the_mean_size": 2.0, "mean_absolute_difference_in_changes_between_members_as_percent_of_their_mean_size": 10.7}, "RPBE against rev-vdW-DF2": {"on_each_member's_sign": {"agree": 5, "disagree": 0}, "on_each_pair's_order": {"agree": 4, "disagree": 4, "too_close_to_tell": 2}, "mean_difference": 75.0, "mean_absolute_difference_as_percent_of_the_mean_size": 24.5, "mean_absolute_difference_in_changes_between_members_as_percent_of_their_mean_size": 151.6}}}, {"quantity": "the width of the film's window of self-limited growth up to 400 °C, in K (25 for each temperature in it)", "methods_and_checks": ["Our own mean-field simulations of thermal ALD on one face of the film, every 25 °C from 50 to 650 °C, with rate constants from plane-wave DFT: rev-vdW-DF2's structures and vibrations, and each functional's single points. Doses are 10 Pa of the precursor for 2 s and 100 Pa of each co-reactant for 10 s. optB88-vdW is close kin to rev-vdW-DF2, and RPBE has no dispersion, which can give a molecule a false barrier to landing. The model has only the film's own surface and buries free carbon only where a quantity says so, so it can miss the decomposition that ends a real window. It assumes that by-products never return, so that an uphill cycle can run, that a dose of Si or B limits itself, and that just one layer of a compound film can react in a cycle, and mixes freely. It also assumes that H and a co-reactant's own species don't crowd the precursor's, though in DFT's layers they do. Many windows rest on that, so a note gives rev-vdW-DF2's value with shared crowding where it differs. Each cycle has its own list of steps, whose choice can change a carbon-bearing precursor's growth hundreds of times, and decide whether there is any. A full layer can jam, since a step's products need their whole size in it, which can give a false lack of growth. Growth can be very sensitive to those sizes: making one residue 7% smaller cut one cycle's a hundredfold, and giving fragments that differ only in H their own sizes, in place of one, moved some onsets by over 200 K, in several functionals alike. Growth counts as the film's where it's near its composition, the precursor doesn't go on depositing with its residues, and no one foreign solid stays favoured, with over one atom a nm² of its foreign elements on the face, through all the doses (in unlimited growth, the precursor's) of the last cycle, or of most of the last ones where they swing. One usually is after some dose, so a real film may be impure. Growth doesn't count as self-limited where a longer dose of the precursor, or of a co-reactant with Al or Zn, was found to raise the deposit steeply, to several layers. All four functionals put every checked deposition from a halide, a carbonyl or RuO4 too far uphill, by about half of its enthalpy's mean size, so a lack of growth, or etching, may be false even where they agree. This model missed our pass mark against published processes (70% of each outcome right, and temperatures within 50 K, better than guessing their median and 75% in order). So did an earlier version, whose cases guided its changes. It ran at its own doses, on flat faces, and is fitted to no case, but wasn't built blind to any. Growth counted, self-limited or not, at any temperature that the paper tried, unless one foreign solid stayed favoured. The figures are rev-vdW-DF2's. Its new cases are too few for a pass. Of 6 processes that grew the metal, it grew it in 3, but all of those are just old cases with one more dose. In 6 that grew an oxide or a nitride, it grew no metal, but nothing else either. For 7 precursors, its temperatures of decomposition were a mean 219 K from the published ones (42% of the absolute temperature; +162 K with its sign), or 120 K (23%; +40 K) if their carbon can become graphite, against 85 K for guessing their median. Many of the published ones are only upper bounds, and one is disputed. On the old cases, which are no test of the changes, it grew the metal in 19 of the 24 that did (RPBE in 4, and rev-vdW-DF2 in 2 if every adsorbate crowds every other), and wrongly in 3 of the 11 that didn't. It was off by 78 K (16%; +58 K) in 18 lowest reported temperatures of growth, against 47 K for guessing, and by 267 K (50%; +255 K) in 8 of decomposition, or 126 K (24%; +37 K) with graphite, against 86 K. Temperatures outside 50 to 650 °C count as those ends, and without graphite 9 of the 15 precursors didn't decompose below 650 °C. Most of the processes that grew the metal burn the ligands of Ru, Rh or Ir, and none confirms the model's growth from a chloride, or of a silicide or an aluminide. The model also missed our pass mark on published processes for Co, Cu, Ni, Pt, W and four nitrides, with no silicide or aluminide among them. They were listed beforehand, but the model was then changed after runs on closely related cycles, and a few weren't calculated. In rev-vdW-DF2 it grew the metal in 13 of 15 that did (7 if every adsorbate crowds every other, and 4 in RPBE), though two of those were only a Cu precursor's own decomposition. The count stayed at 13 until more of nitrogen's steps were added, which made it 14, but that came after these results had been seen, so the gain is no test. It grew the metal in just 2 of 12 more that had been set aside as poorer tests. It grew a conducting nitride in 2 of 10 that did, and only from 450 °C. Of 28 that gave an oxide, another nitride or nothing, it wrongly grew the conductor in 11 (4 with that crowding), and nothing in 14. With O₂ or O₃ as the only co-reactant, all 12 processes of Co, Cu, Ni and W really gave oxides, but it gave the metal in 7. It was off by a mean 122 K (23% of the absolute temperature; +89 K with its sign) in 11 lowest reported temperatures of growth, most of all on the nitrides, against 79 K for guessing their median. In 11 temperatures of decomposition, many only bounds and none on Cu or Ni, it was off by 264 K (51%; +264 K), or 135 K (26%; +84 K) with graphite, against 66 K. Those figures count as 650 °C the 2 that didn't grow below that, and the 7 that didn't decompose (1 with graphite)."], "members": [{"member": "B2H6", "note": "The precursor's carbon has no sink in the model's main runs, so any that stays shuts the face, and limits the growth by assumption. A lack of deposition by the precursor alone, or a window's upper end, is therefore no sign that it's stable. In the other limit, if its carbon can also become graphite with no barrier, which may be too easy, the precursor alone still stops up to 650 °C in rev-vdW-DF2. Other residues, or fragments that don't reach bare C, can still shut the face, so that is no sign of stability either. Near or below the simulated amounts of B*, DFT's layers rebuild the face or react, so their saturation is unsure, and a real face may go on reacting.", "rev-vdW-DF2": 0.0, "r²SCAN+rVV10": 0.0, "optB88-vdW": 0.0, "RPBE": 0.0}, {"member": "CH3OH", "note": "The precursor's carbon has no sink in the model's main runs, so any that stays shuts the face, and limits the growth by assumption. A lack of deposition by the precursor alone, or a window's upper end, is therefore no sign that it's stable. In the other limit, if its carbon can also become graphite with no barrier, which may be too easy, the precursor alone still stops up to 650 °C in rev-vdW-DF2. Other residues, or fragments that don't reach bare C, can still shut the face, so that is no sign of stability either.", "rev-vdW-DF2": 0.0, "r²SCAN+rVV10": 0.0, "optB88-vdW": 0.0, "RPBE": 0.0}, {"member": "H2", "note": "With shared crowding, 75 K. At 325 °C rev-vdW-DF2 favours solid C after Ir(hfac)(CO)2, by 0.77 eV an atom. The model keeps such atoms on top, for another dose to remove, so a real film may be less pure, or that solid. The precursor's carbon has no sink in the model's main runs, so any that stays shuts the face, and limits the growth by assumption. A lack of deposition by the precursor alone, or a window's upper end, is therefore no sign that it's stable. In the other limit, if its carbon can also become graphite with no barrier, which may be too easy, the precursor alone still stops up to 650 °C in rev-vdW-DF2. Other residues, or fragments that don't reach bare C, can still shut the face, so that is no sign of stability either.", "rev-vdW-DF2": 175.0, "r²SCAN+rVV10": 200.0, "optB88-vdW": 200.0, "RPBE": 0.0}, {"member": "H2O", "note": "With shared crowding, 75 K. At 300 °C rev-vdW-DF2 favours solid C after Ir(hfac)(CO)2, by 0.29 eV an atom. The model keeps such atoms on top, for another dose to remove, so a real film may be less pure, or that solid. The precursor's carbon has no sink in the model's main runs, so any that stays shuts the face, and limits the growth by assumption. A lack of deposition by the precursor alone, or a window's upper end, is therefore no sign that it's stable. In the other limit, if its carbon can also become graphite with no barrier, which may be too easy, the precursor alone still stops up to 650 °C in rev-vdW-DF2. Other residues, or fragments that don't reach bare C, can still shut the face, so that is no sign of stability either.", "rev-vdW-DF2": 250.0, "r²SCAN+rVV10": 225.0, "optB88-vdW": 275.0, "RPBE": 225.0}, {"member": "HCOOH", "note": "The precursor's carbon has no sink in the model's main runs, so any that stays shuts the face, and limits the growth by assumption. A lack of deposition by the precursor alone, or a window's upper end, is therefore no sign that it's stable. In the other limit, if its carbon can also become graphite with no barrier, which may be too easy, the precursor alone still stops up to 650 °C in rev-vdW-DF2. Other residues, or fragments that don't reach bare C, can still shut the face, so that is no sign of stability either. At 375 °C in optB88-vdW, where no growth is given, Ir starts to deposit within 200 more cycles, though perhaps not as the pure film. A functional was run so long at one temperature at most, so growth may start late at others too.", "rev-vdW-DF2": 0.0, "r²SCAN+rVV10": 0.0, "optB88-vdW": 0.0, "RPBE": 75.0}, {"member": "N2H4", "note": "With shared crowding, 0 K. At 375 °C rev-vdW-DF2 favours solid C after Ir(hfac)(CO)2, by 0.72 eV an atom. The model keeps such atoms on top, for another dose to remove, so a real film may be less pure, or that solid. The precursor's carbon has no sink in the model's main runs, so any that stays shuts the face, and limits the growth by assumption. A lack of deposition by the precursor alone, or a window's upper end, is therefore no sign that it's stable. In the other limit, if its carbon can also become graphite with no barrier, which may be too easy, the precursor alone still stops up to 650 °C in rev-vdW-DF2. Other residues, or fragments that don't reach bare C, can still shut the face, so that is no sign of stability either. At 300 °C in optB88-vdW; 300 to 350 °C in RPBE the cycles don't settle, but swing, and their mean is given. Such swings need the model's uniform layer, and may not be real.", "rev-vdW-DF2": 100.0, "r²SCAN+rVV10": 75.0, "optB88-vdW": 100.0, "RPBE": 75.0}, {"member": "NH3", "note": "With shared crowding, 0 K. At 375 °C rev-vdW-DF2 favours solid C after Ir(hfac)(CO)2, by 0.73 eV an atom. The model keeps such atoms on top, for another dose to remove, so a real film may be less pure, or that solid. The precursor's carbon has no sink in the model's main runs, so any that stays shuts the face, and limits the growth by assumption. A lack of deposition by the precursor alone, or a window's upper end, is therefore no sign that it's stable. In the other limit, if its carbon can also become graphite with no barrier, which may be too easy, the precursor alone still stops up to 650 °C in rev-vdW-DF2. Other residues, or fragments that don't reach bare C, can still shut the face, so that is no sign of stability either. At 325 °C in rev-vdW-DF2; 300 to 325 °C in optB88-vdW; 375 to 400 and 475 °C in RPBE the cycles don't settle, but swing, and their mean is given. Such swings need the model's uniform layer, and may not be real.", "rev-vdW-DF2": 100.0, "r²SCAN+rVV10": 50.0, "optB88-vdW": 75.0, "RPBE": 0.0}, {"member": "O2", "note": "With shared crowding, 25 K. The precursor's carbon has no sink in the model's main runs, so any that stays shuts the face, and limits the growth by assumption. A lack of deposition by the precursor alone, or a window's upper end, is therefore no sign that it's stable. In the other limit, if its carbon can also become graphite with no barrier, which may be too easy, the precursor alone still stops up to 650 °C in rev-vdW-DF2. Other residues, or fragments that don't reach bare C, can still shut the face, so that is no sign of stability either. IrO2 or IrO3 leaves as fast as its vapour pressure in the model allows at 325 to 650 °C in rev-vdW-DF2; 500 to 650 °C in r²SCAN+rVV10; 350 to 650 °C in optB88-vdW. That rate is an upper bound, and the pressure can be several powers of ten off, so any etching, onset or end of growth there is unsure. Up to 400 °C the film is etched as IrO3 in only some functionals (350 to 400 °C in rev-vdW-DF2; 375 to 400 °C in optB88-vdW; 50 to 400 °C in RPBE), so that may be their error. At 50 °C that gas's vapour pressure is about 1e-21 Pa in rev-vdW-DF2, 1e-30 Pa in r²SCAN+rVV10, 1e-22 Pa in optB88-vdW and 1e2 Pa in RPBE.", "rev-vdW-DF2": 0.0, "r²SCAN+rVV10": 0.0, "optB88-vdW": 0.0, "RPBE": 0.0}, {"member": "O2 and then H2", "note": "At 250 °C, in most or all of the last cycles, rev-vdW-DF2 favours solid C after Ir(hfac)(CO)2, by 0.60 eV an atom; and IrO2 after O2, by 0.47 eV an atom. The model keeps such atoms on top, for another dose to remove, so a real film may be less pure, or that solid. The precursor's carbon has no sink in the model's main runs, so any that stays shuts the face, and limits the growth by assumption. A lack of deposition by the precursor alone, or a window's upper end, is therefore no sign that it's stable. In the other limit, if its carbon can also become graphite with no barrier, which may be too easy, the precursor alone still stops up to 650 °C in rev-vdW-DF2. Other residues, or fragments that don't reach bare C, can still shut the face, so that is no sign of stability either. IrO2 or IrO3 leaves as fast as its vapour pressure in the model allows at 325 to 650 °C in rev-vdW-DF2; 500 to 650 °C in r²SCAN+rVV10; 350 to 650 °C in optB88-vdW. That rate is an upper bound, and the pressure can be several powers of ten off, so any etching, onset or end of growth there is unsure. At 200 to 250 °C in rev-vdW-DF2; 225 to 275 °C in r²SCAN+rVV10; 200 to 225 and 400 °C in optB88-vdW the cycles don't settle, but swing, and their mean is given. Such swings need the model's uniform layer, and may not be real. Up to 400 °C the film is etched as IrO3 in only some functionals (400 °C in rev-vdW-DF2; 50 to 400 °C in RPBE), so that may be their error. At 50 °C that gas's vapour pressure is about 1e-21 Pa in rev-vdW-DF2, 1e-30 Pa in r²SCAN+rVV10, 1e-22 Pa in optB88-vdW and 1e2 Pa in RPBE.", "rev-vdW-DF2": 300.0, "r²SCAN+rVV10": 350.0, "optB88-vdW": 325.0, "RPBE": 0.0}, {"member": "O3", "note": "The precursor's carbon has no sink in the model's main runs, so any that stays shuts the face, and limits the growth by assumption. A lack of deposition by the precursor alone, or a window's upper end, is therefore no sign that it's stable. In the other limit, if its carbon can also become graphite with no barrier, which may be too easy, the precursor alone still stops up to 650 °C in rev-vdW-DF2. Other residues, or fragments that don't reach bare C, can still shut the face, so that is no sign of stability either. IrO2 or IrO3 leaves as fast as its vapour pressure in the model allows at 325 to 650 °C in rev-vdW-DF2; 500 to 650 °C in r²SCAN+rVV10; 350 to 650 °C in optB88-vdW. That rate is an upper bound, and the pressure can be several powers of ten off, so any etching, onset or end of growth there is unsure. Up to 400 °C the film is etched as IrO3 in only some functionals (350 to 400 °C in rev-vdW-DF2; 375 to 400 °C in optB88-vdW; 50 to 400 °C in RPBE), so that may be their error. At 50 °C that gas's vapour pressure is about 1e-21 Pa in rev-vdW-DF2, 1e-30 Pa in r²SCAN+rVV10, 1e-22 Pa in optB88-vdW and 1e2 Pa in RPBE.", "rev-vdW-DF2": 0.0, "r²SCAN+rVV10": 0.0, "optB88-vdW": 0.0, "RPBE": 0.0}, {"member": "O3 and then H2", "note": "At 250 °C, in most or all of the last cycles, rev-vdW-DF2 favours solid C after Ir(hfac)(CO)2, by 0.60 eV an atom; and IrO2 after O3, by 0.47 eV an atom. The model keeps such atoms on top, for another dose to remove, so a real film may be less pure, or that solid. The precursor's carbon has no sink in the model's main runs, so any that stays shuts the face, and limits the growth by assumption. A lack of deposition by the precursor alone, or a window's upper end, is therefore no sign that it's stable. In the other limit, if its carbon can also become graphite with no barrier, which may be too easy, the precursor alone still stops up to 650 °C in rev-vdW-DF2. Other residues, or fragments that don't reach bare C, can still shut the face, so that is no sign of stability either. IrO2 or IrO3 leaves as fast as its vapour pressure in the model allows at 325 to 650 °C in rev-vdW-DF2; 500 to 650 °C in r²SCAN+rVV10; 350 to 650 °C in optB88-vdW. That rate is an upper bound, and the pressure can be several powers of ten off, so any etching, onset or end of growth there is unsure. At 200 to 250 °C in rev-vdW-DF2; 225 to 275 °C in r²SCAN+rVV10; 200 to 225 and 400 °C in optB88-vdW the cycles don't settle, but swing, and their mean is given. Such swings need the model's uniform layer, and may not be real. Up to 400 °C the film is etched as IrO3 in only some functionals (400 °C in rev-vdW-DF2; 50 to 400 °C in RPBE), so that may be their error. At 50 °C that gas's vapour pressure is about 1e-21 Pa in rev-vdW-DF2, 1e-30 Pa in r²SCAN+rVV10, 1e-22 Pa in optB88-vdW and 1e2 Pa in RPBE.", "rev-vdW-DF2": 300.0, "r²SCAN+rVV10": 350.0, "optB88-vdW": 325.0, "RPBE": 0.0}, {"member": "Si2H6", "note": "The precursor's carbon has no sink in the model's main runs, so any that stays shuts the face, and limits the growth by assumption. A lack of deposition by the precursor alone, or a window's upper end, is therefore no sign that it's stable. In the other limit, if its carbon can also become graphite with no barrier, which may be too easy, the precursor alone still stops up to 650 °C in rev-vdW-DF2. Other residues, or fragments that don't reach bare C, can still shut the face, so that is no sign of stability either.", "rev-vdW-DF2": 0.0, "r²SCAN+rVV10": 0.0, "optB88-vdW": 0.0, "RPBE": 0.0}, {"member": "SiH4", "note": "The precursor's carbon has no sink in the model's main runs, so any that stays shuts the face, and limits the growth by assumption. A lack of deposition by the precursor alone, or a window's upper end, is therefore no sign that it's stable. In the other limit, if its carbon can also become graphite with no barrier, which may be too easy, the precursor alone still stops up to 650 °C in rev-vdW-DF2. Other residues, or fragments that don't reach bare C, can still shut the face, so that is no sign of stability either.", "rev-vdW-DF2": 0.0, "r²SCAN+rVV10": 0.0, "optB88-vdW": 0.0, "RPBE": 0.0}], "agreement": {"margin": 25.0, "all methods but RPBE": {"on_each_member's_sign": {"agree": 6, "disagree": 0, "too_close_to_tell": 7}, "on_each_pair's_order": {"agree": 54, "disagree": 0, "too_close_to_tell": 24}}, "all methods": {"on_each_member's_sign": {"agree": 2, "disagree": 0, "too_close_to_tell": 11}, "on_each_pair's_order": {"agree": 15, "disagree": 9, "too_close_to_tell": 54}}, "r²SCAN+rVV10 against rev-vdW-DF2": {"on_each_member's_sign": {"agree": 6, "disagree": 0, "too_close_to_tell": 7}, "on_each_pair's_order": {"agree": 54, "disagree": 0, "too_close_to_tell": 24}, "mean_difference": 1.92, "mean_absolute_difference_as_percent_of_the_mean_size": 18.4, "mean_absolute_difference_in_changes_between_members_as_percent_of_their_mean_size": 22.9}, "optB88-vdW against rev-vdW-DF2": {"on_each_member's_sign": {"agree": 6, "disagree": 0, "too_close_to_tell": 7}, "on_each_pair's_order": {"agree": 55, "disagree": 0, "too_close_to_tell": 23}, "mean_difference": 5.77, "mean_absolute_difference_as_percent_of_the_mean_size": 10.2, "mean_absolute_difference_in_changes_between_members_as_percent_of_their_mean_size": 11.7}, "RPBE against rev-vdW-DF2": {"on_each_member's_sign": {"agree": 2, "disagree": 0, "too_close_to_tell": 11}, "on_each_pair's_order": {"agree": 16, "disagree": 9, "too_close_to_tell": 53}, "mean_difference": -65.4, "mean_absolute_difference_as_percent_of_the_mean_size": 81.6, "mean_absolute_difference_in_changes_between_members_as_percent_of_their_mean_size": 94.1}}}]}